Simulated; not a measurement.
{"reaction": "CuI + H2O → CuH(OH)I", "what": "Oxidative addition in the gas: the metal inserts into the O–H bond of H2O.", "about": "One reaction of two uncharged molecules in the gas. The first is a precursor for atomic layer or chemical vapour deposition, a fragment of one or the product of its earlier exchanges, and the other a co-reactant, etchant, by-product or radical that it may meet. Such reactions run where doses overlap, and are only analogues of those on a surface. The reaction was listed by rule, so the same pair may react faster in another way, and its molecules may never have been made. Each is taken as a monomer, though some, such as BH3 and many of Al's, dimerise. Formulas show which atoms are joined, and no multiple bonds.", "method": {"program": "PySCF 2.15.1, in Gaussian basis sets with density fitting. Elements beyond Kr have scalar-relativistic core potentials, and lighter ones no relativity.", "search": "The learned potential OrbMol-v2 searched each molecule's shapes, conformers and spins. It sought the path from random guesses with the bonds half made, and by drawing the free molecules together, and followed each saddle down on both sides. Isomers of one complex are taken to interconvert freely.", "structures": "The lowest few forms of each molecule and the lowest path's saddles were relaxed in ωB97X-D3(BJ), in def2-TZVP with def2-SVP on C and H. So were that path's intermediates, and the reactants' complex and the deepest one where the potential binds them by over 34 kJ/mol, in one whole spin. That functional also gave the harmonic vibrations (by finite differences), the dipoles, the Mayer bond orders and the Hirshfeld charges, whose free atoms are spherical, spin-restricted Hartree–Fock ones.", "energies": "Single points on those structures in def2-TZVPD, with no counterpoise correction. ωB97M-V is the main method, and each molecule has the spin that is lowest in it. Open shells are unrestricted, and so is a singlet saddle, pair's complex or molecule with a partly filled d shell, where ωB97X-D3(BJ) finds that lower. Those states were tested for stability only in that functional, from which the others start. The d⁰ molecules of Cr, Ru and Os were tested too, unless a doubt says otherwise, but are taken as open shells only where all four functionals prefer that by 8 kJ/mol or more, since exact exchange favours it. Other singlet molecules are restricted and untested. r²SCAN has no exact exchange, and usually puts barriers too low. Spin–orbit coupling is left out, but for the levels of free O, OH and halogen atoms, which are from separate first-order PBE0 runs in our DFT code.", "CCSD(T)": "On restricted Hartree–Fock orbitals with a frozen core, in def2-TZVPP, plus MP2's change on going to def2-QZVPP. It isn't extrapolated to a complete basis. Transition metals' outer s and p shells, and the d shells of Ga to Br and In to I, are correlated in these valence bases with no counterpoise correction, which overbinds their saddles and complexes (by up to 26 kJ/mol, or 39%, in a few tests in MP2).", "thermal_terms": "Ideal gases at 1 bar, of rigid rotors with unscaled harmonic vibrations, each in one conformer. The entropy of modes under about 100 cm⁻¹ is damped by Grimme's formula. All the methods share these terms.", "rates": "Transition-state theory from the free reactants over each saddle, with Eckart's tunnelling. That is in series with their meeting, as hard spheres 5 Å across, and with the products' parting, by detailed balance with such a meeting (or for a single product, with its falling apart at kT/h). They're forward rates, in the limit of high pressure, with any complex in a steady state. An error of 10 kJ/mol changes one eightfold at 300 °C. The shared entropies' error can be tenfold too, and isn't in the spread."}, "known_errors": ["Against measurements on small molecules, ωB97M-V missed three of our five marks. Its reaction enthalpies are off by 7 kJ/mol on average (8%) in 27 cases with no transition metal, which passed, and by 20 (24%) in 14 with one, which missed. Its 16 rates of abstraction are off threefold on average, which passed. Its 12 other rates are off twentyfold, and their changes between like cases by 106%, which missed. The worst are its only two of transition metals: Ti(NMe2)4 with NH3 is ten million times too slow, for no known reason, and Fe(CO)4 with H2, which changes spin, 20,000 times too fast. Its 20 activation energies are off by 7 kJ/mol (42%), which missed. In that order CCSD(T), which lacks that Ti case, is off by 6%, 16%, elevenfold, eightfold and 21%. Four more cases have no calculated rate. Nearly all the rates are of silanes and germanes, and none is of Mo, W, Ru, Rh or Ir, nor of an exchange between centres, a silylation, an addition to an oxo or a transfer of O.", "In 47 random cases with a rate, most of them small, a separate search from other random starts gave one over ten times higher in 1 (2%), by 300,000 times, and over ten times lower in 2.", "DFT refines only the potential's lowest saddle for a stage, unless that fails. "], "caution": "Some of these results are doubtful; see the notes after them.", "molecules": {"CuI": {"spin": "singlet", "charges_e": ["Cu +0.36"], "dipole_D": 5.15, "symmetry_number": 1}, "H2O": {"spin": "singlet", "reacting_bonds": ["O–H 0.96 Å, order 1.00"], "dipole_D": 2.05, "symmetry_number": 2}, "CuH(OH)I": {"spin": "triplet", "reacting_bonds": ["Cu–O 1.77 Å, order 0.97", "Cu–H 1.64 Å, order 0.60"], "charges_e": ["Cu +0.46"], "dipole_D": 1.56, "symmetry_number": 1}}, "the_parted_bond_in_the_product": "O–H 3.29 Å, order 0.02", "reaction_enthalpy_at_298_K_kJ_mol": {"ωB97M-V": 254.1, "PW6B95-D3(BJ)": 235.7, "PBE0-D3(BJ)": 225.6, "r²SCAN-D4": 159.4, "CCSD(T)": 251.0, "range": "94.7 kJ/mol, 42% of their mean size", "signs": "agree"}, "of_which_zero_point_kJ_mol": -11.2, "reaction_entropy_at_298_K_J_mol_K": -99.4, "ωB97M-V_reaction_free_energy_at_1_bar_kJ_mol": {"100 °C": 291.4, "200 °C": 301.4, "300 °C": 311.1, "400 °C": 320.6}, "paths": [{"whole_spin": "singlet", "tries": 240, "path": "None was found, which doesn't show that the reaction is slow.", "lowest_complexes_found": [{"what": "the reactants' complex", "enthalpy_over_the_free_reactants_at_298_K_kJ_mol": {"ωB97M-V": -96.1, "PW6B95-D3(BJ)": -91.1, "PBE0-D3(BJ)": -95.3, "r²SCAN-D4": -111.6, "range": "20.5 kJ/mol, 21% of their mean size", "signs": "agree"}, "entropy_at_298_K_J_mol_K": -122.0, "parting": ["O–H 0.97 Å, order 0.96"], "forming": ["Cu–O 1.99 Å, order 0.36", "Cu–H 2.56 Å, order 0.00"], "charge_on_the_first_reactants_atoms_e": -0.2}]}, {"whole_spin": "triplet", "tries": 192, "path": "The lowest found. A lower one may exist.", "stages": [{"saddle_between": "the reactants' complex and the product, by descents in DFT", "imaginary_mode_cm-1": "1191i", "enthalpy_over_the_free_reactants_at_298_K_kJ_mol": {"ωB97M-V": 301.9, "PW6B95-D3(BJ)": 284.5, "PBE0-D3(BJ)": 269.5, "r²SCAN-D4": 211.7, "CCSD(T)": 302.8, "range": "91.1 kJ/mol, 33% of their mean size", "signs": "agree"}, "of_which_zero_point_kJ_mol": -13.2, "entropy_at_298_K_J_mol_K": -107.9, "parting": ["O–H 1.39 Å, order 0.32"], "forming": ["Cu–O 1.92 Å, order 0.59", "Cu–H 1.76 Å, order 0.57"], "charge_on_the_first_reactants_atoms_e": 0.19, "spin_on_them": 1.21, "structure_Å": "Cu 0.00 0.00 0.00; I -1.78 -1.46 0.66; O 1.78 -0.19 0.68; H 2.26 -0.87 0.19; H 1.56 0.77 -0.29"}]}], "rates": {"whole_spin": "triplet", "caution": "The singlet path has no rate, and may lie lower, so the real rate may be far higher than the one given.", "°C": [100, 200, 300, 400], "log10_rate_constant_cm3_per_molecule_and_s": {"ωB97M-V": [-53.9, -45.0, -39.1, -34.9], "PW6B95-D3(BJ)": [-51.5, -43.0, -37.5, -33.6], "PBE0-D3(BJ)": [-49.4, -41.4, -36.1, -32.4], "r²SCAN-D4": [-41.3, -35.0, -30.9, -27.9], "CCSD(T)": [-54.0, -45.1, -39.2, -35.0], "range": [12.7, 10.1, 8.3, 7.1]}, "ωB97M-V_log10_chance_per_collision": [-44.6, -35.8, -29.9, -25.8], "ωB97M-V_limited_at_300_°C_by": "a saddle", "ωB97M-V_tunnelling_factor_at_the_highest_saddle": [2.7, 1.8, 1.5, 1.3]}, "doubts": ["A single product has to lose its energy in collisions, so at a reactor's low pressure the rate can be far lower, or the product may fall apart in another way.", "The singlet path has no rate, and may lie lower, so the real rate may be far higher than the one given.", "Some of these results are doubtful; see the notes after them."], "notes_on_the_results": {"caution": ["No singlet minimum was found for CuH(OH)I. In ωB97X-D3(BJ) every such start rearranged, the best to a form at least 170 kJ/mol lower, in which a new H–I bond has formed. So the values below are for a high-lying triplet, and not for what the pair would really form."], "doubts": ["CCSD(T) is unsure for CuH(OH)I, whose T1 diagnostic is 0.056.", "In ωB97X-D3(BJ) CuH(OH)I has a singlet form at least 170 kJ/mol lower, in which a new H–I bond has formed, so it may not last.", "CCSD(T) is unsure for the triplet saddle, whose T1 diagnostic is 0.051.", "On the potential the triplet saddle's descent towards the products stops in a strained form, about 29 kJ/mol over them. The way between the two wasn't sought, so the barrier may be higher.", "The rate is the triplet path's, which the reactants in their lowest spins can reach only by a change of spin. That crossing wasn't calculated, and can make it far slower."]}, "run_times": ["search over shapes, conformers and spins, with the learned potential OrbMol-v2, 3 runs (2 to 5 atoms): 12 to 16 s each on 4 vCPUs (AMD EPYC, Intel Xeon).", "ωB97X-D3(BJ) relaxations and vibrations, and single points in four functionals, in PySCF, 2 runs (2 to 5 atoms): 67 to 1,081 s each on 16 vCPUs (AMD EPYC).", "ωB97X-D3(BJ) relaxations and vibrations, and single points in four functionals, in PySCF (3 atoms): 18 s on 4 vCPUs (AMD EPYC).", "search for a reaction's path, with the learned potential OrbMol-v2, 4 runs (5 atoms): 77 to 162 s each on 16 vCPUs (AMD EPYC).", "ωB97X-D3(BJ) relaxation of a complex, its vibrations, and single points in four functionals, in PySCF (5 atoms): 163 s on 4 vCPUs (Intel Xeon).", "ωB97X-D3(BJ) saddle search and vibrations, and single points in four functionals, in PySCF (5 atoms): 956 s on 4 vCPUs (Intel Xeon).", "CCSD(T) in a triple-zeta basis, and MP2 in that and a quadruple-zeta one, in PySCF, 2 runs (5 atoms): 1,730 to 2,004 s each on 8 vCPUs (AMD EPYC).", "CCSD(T) in a triple-zeta basis, and MP2 in that and a quadruple-zeta one, in PySCF, 2 runs (2 to 3 atoms): 5 to 81 s each on 4 vCPUs (AMD EPYC)."]}